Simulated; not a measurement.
{"reaction": "Hf(CH3O)3Cp + cyclo[CH2SiH2CH2SiH2] → Hf(CH2SiH2CH2SiH2OCH3)(CH3O)2Cp", "site": "cyclo[CH2SiH2CH2SiH2] stands for a carbosilane ring of two Si. The surface is a low-k SiOCH.", "what": "Exchange, which opens the ring. It breaks Hf–O and Si–C, and makes Hf–C and Si–O.", "abbreviations": {"Cp": "cyclopentadienyl, C5H5"}, "about": "In area-selective deposition, unwanted growth often starts at a few sites or flaws of the surface that should stay bare. This is one first reaction at such a site, of a precursor, a fragment of one, an inhibitor, a co-reactant or a by-product. The second reactant is a small molecule that stands for one site of a surface, and its other groups only cap the bonds that would go on into the solid. It's free in the gas, so it lacks the solid's stiffness, crowding and neighbouring sites, and a cap that bends round and binds can set a value or a trend. Each molecule is taken as a monomer, though some dimerise, as many of Al's do. The entropies and rates are those of two free molecules, so they don't give a chance of sticking to a surface. The reaction was listed by rule, so the same pair may react faster in another way, and its molecules may never have been made. A complex may be held by a cap, and needn't be the lowest. Formulas show which atoms were joined at the start, and no multiple bonds.", "method": {"program": "PySCF 2.15.1, in Gaussian basis sets with density fitting. Elements beyond Kr have scalar-relativistic core potentials, and lighter ones no relativity.", "search": "The learned potential OrbMol-v2 searched each molecule's shapes, conformers and spins. It sought the path from random guesses with the bonds half made, and by drawing the free molecules together, and followed each saddle down on both sides. Isomers of one complex are taken to interconvert freely.", "structures": "The lowest few forms of each molecule and the lowest path's saddles were relaxed in ωB97X-D3(BJ), in def2-TZVP with def2-SVP on C and H. So were that path's intermediates, and the reactants' complex and the deepest one where the potential binds them by over 34 kJ/mol, in one whole spin. That functional also gave the harmonic vibrations (by finite differences), the dipoles, the Mayer bond orders and the Hirshfeld charges, whose free atoms are spherical, spin-restricted Hartree–Fock ones.", "energies": "Single points on those structures in def2-TZVPD, with no counterpoise correction. ωB97M-V is the main method, and each molecule has the spin that is lowest in it. Open shells are unrestricted, and so is a singlet saddle, pair's complex or molecule with a partly filled d shell, where ωB97X-D3(BJ) finds that lower. Those states were tested for stability only in that functional, from which the others start. The d⁰ molecules of Cr, Ru and Os were tested too, unless a doubt says otherwise, but are taken as open shells only where all four functionals prefer that by 8 kJ/mol or more, since exact exchange favours it. Other singlet molecules are restricted and untested. r²SCAN has no exact exchange, and usually puts barriers too low. Spin–orbit coupling is left out, but for the levels of free O, OH and halogen atoms, which are from separate first-order PBE0 runs in our DFT code.", "thermal_terms": "Ideal gases at 1 bar, of rigid rotors with unscaled harmonic vibrations, each in one conformer. The entropy of modes under about 100 cm⁻¹ is damped by Grimme's formula. All the methods share these terms.", "rates": "Transition-state theory from the free reactants over each saddle, with Eckart's tunnelling. That is in series with their meeting, as hard spheres 5 Å across, and with the products' parting, by detailed balance with such a meeting (or for a single product, with its falling apart at kT/h). They're forward rates, in the limit of high pressure, with any complex in a steady state. An error of 10 kJ/mol changes one eightfold at 300 °C. The shared entropies' error can be tenfold too, and isn't in the spread."}, "known_errors": ["Against measurements on small molecules, ωB97M-V missed three of our five marks. Its reaction enthalpies are off by 7 kJ/mol on average (8%) in 27 cases with no transition metal, which passed, and by 20 (24%) in 14 with one, which missed. Its 16 rates of abstraction are off threefold on average, which passed. Its 12 other rates are off twentyfold, and their changes between like cases by 106%, which missed. The worst are its only two of transition metals: Ti(NMe2)4 with NH3 is ten million times too slow, for no known reason, and Fe(CO)4 with H2, which changes spin, 20,000 times too fast. Its 20 activation energies are off by 7 kJ/mol (42%), which missed. In that order CCSD(T), which lacks that Ti case, is off by 6%, 16%, elevenfold, eightfold and 21%. Four more cases have no calculated rate. Nearly all the rates are of silanes and germanes, and none is of Mo, W, Ru, Rh or Ir, nor of an exchange between centres, a silylation, an addition to an oxo or a transfer of O.", "In 47 random cases with a rate, most of them small, a separate search from other random starts gave one over ten times higher in 1 (2%), by 300,000 times, and over ten times lower in 2.", "DFT refines only the potential's lowest saddle for a stage, unless that fails. ", "No site's model was checked against a measurement on a surface. So a small difference between two sites may be chance."], "molecules": {"Hf(CH3O)3Cp": {"spin": "singlet", "reacting_bonds": ["Hf–O 1.94 Å, order 1.02"], "charges_e": ["Hf +0.73"], "dipole_D": 1.52, "symmetry_number": 1}, "cyclo[CH2SiH2CH2SiH2]": {"spin": "singlet", "reacting_bonds": ["Si–C 1.89 Å, order 1.03"], "charges_e": ["Si +0.34"], "dipole_D": 0.4, "symmetry_number": 2}, "Hf(CH2SiH2CH2SiH2OCH3)(CH3O)2Cp": {"spin": "singlet", "reacting_bonds": ["Hf–C 2.24 Å, order 0.97", "Si–O 1.73 Å, order 0.81"], "charges_e": ["Hf +0.66", "Si +0.34"], "dipole_D": 2.64, "symmetry_number": 1}}, "the_parted_bond_in_the_product": "Hf–O 2.24 Å, order 0.38", "reaction_enthalpy_at_298_K_kJ_mol": {"ωB97M-V": -67.9, "PW6B95-D3(BJ)": -63.5, "PBE0-D3(BJ)": -52.0, "r²SCAN-D4": -52.5, "range": "15.9 kJ/mol, 27% of their mean size", "signs": "agree"}, "of_which_zero_point_kJ_mol": 19.1, "reaction_entropy_at_298_K_J_mol_K": -242.6, "ωB97M-V_reaction_free_energy_at_1_bar_kJ_mol": {"100 °C": 21.2, "200 °C": 43.2, "300 °C": 64.7, "400 °C": 85.7}, "paths": [{"whole_spin": "singlet", "tries": 224, "path": "The lowest found. A lower one may exist.", "stages": [{"saddle_between": "the reactants' complex and the product, by descents on the potential, whose saddle is like this one", "imaginary_mode_cm-1": "76i", "enthalpy_over_the_free_reactants_at_298_K_kJ_mol": {"ωB97M-V": 37.8, "PW6B95-D3(BJ)": 36.3, "PBE0-D3(BJ)": 41.6, "r²SCAN-D4": 43.5, "range": "7.2 kJ/mol, 18% of their mean size", "signs": "agree"}, "of_which_zero_point_kJ_mol": 11.1, "entropy_at_298_K_J_mol_K": -224.1, "parting": ["Hf–O 2.17 Å, order 0.46", "Si–C 2.10 Å, order 0.70"], "forming": ["Hf–C 2.47 Å, order 0.50", "Si–O 1.82 Å, order 0.65"], "charge_on_the_first_reactants_atoms_e": 0.15, "structure_Å": "Hf 0.00 0.00 0.00; C 0.66 0.53 3.11; H 0.46 -0.46 3.57; H -0.17 1.20 3.39; H 1.59 0.93 3.56; O 0.79 0.42 1.73; C 2.24 1.98 -0.87; H 2.55 2.12 0.18; H 3.14 1.92 -1.50; H 1.67 2.88 -1.18; O 1.46 0.82 -1.01; C 0.48 -1.42 -2.87; H -0.41 -1.12 -3.44; H 0.84 -2.38 -3.28; H 1.26 -0.66 -2.97; O 0.18 -1.57 -1.49; C -1.39 1.81 -1.01; H -0.89 2.48 -1.70; C -2.06 0.60 -1.34; H -2.17 0.18 -2.34; C -2.54 0.02 -0.14; H -3.09 -0.92 -0.06; C -2.17 0.86 0.94; H -2.38 0.69 1.99; C -1.47 1.97 0.40; H -1.03 2.79 0.98; C -0.30 -2.26 0.94; H -0.97 -1.95 1.75; H 0.73 -1.92 1.19; Si -1.09 -2.75 -0.94; H -2.35 -3.08 -0.15; H -1.83 -2.48 -2.23; C -0.18 -4.40 -0.88; H 0.80 -4.35 -1.38; H -0.75 -5.27 -1.23; Si -0.03 -4.14 0.96; H -1.09 -4.84 1.73; H 1.29 -4.48 1.56"}]}], "rates": {"°C": [100, 200, 300, 400], "log10_rate_constant_cm3_per_molecule_and_s": {"ωB97M-V": [-23.3, -21.9, -21.0, -20.3], "PW6B95-D3(BJ)": [-23.1, -21.8, -20.9, -20.2], "PBE0-D3(BJ)": [-23.9, -22.4, -21.3, -20.6], "r²SCAN-D4": [-24.1, -22.6, -21.5, -20.7], "range": [1.0, 0.8, 0.6, 0.5]}, "ωB97M-V_log10_chance_per_collision": [-13.8, -12.4, -11.5, -10.8], "ωB97M-V_limited_at_300_°C_by": "a saddle", "ωB97M-V_tunnelling_factor_at_the_highest_saddle": [1.0, 1.0, 1.0, 1.0]}, "doubts": ["Some of these results are doubtful; see the notes after them."], "notes_on_the_results": {"doubts": ["In the product the new group has bent back and binds the metal again (Hf–O 2.24 Å, order 0.38; Hf–O 2.08 Å, order 0.62), which lowers its enthalpy and entropy. A surface may not allow that, unless it's by a neighbouring group of the site itself.", "In the product the parted bond is only 0.30 Å longer than it was, so some of it remains, as a bridge or as in a σ complex."]}, "run_times": ["search over shapes, conformers and spins, with the learned potential OrbMol-v2, 2 runs (26 to 38 atoms): 138 to 489 s each on 16 vCPUs (AMD EPYC).", "ωB97X-D3(BJ) relaxations and vibrations, and single points in four functionals, in PySCF (26 atoms): 2,390 s on 16 vCPUs (AMD EPYC).", "search over shapes, conformers and spins, with the learned potential OrbMol-v2 (12 atoms): 24 s on 4 vCPUs (AMD EPYC).", "ωB97X-D3(BJ) relaxations and vibrations, and single points in four functionals, in PySCF (12 atoms): 348 s on 4 vCPUs (AMD EPYC).", "ωB97X-D3(BJ) relaxations and vibrations, and single points in four functionals, in PySCF (38 atoms): 7,429 s on 32 vCPUs (AMD EPYC).", "search for a reaction's path, with the learned potential OrbMol-v2, 2 runs (38 atoms): 2,522 to 2,862 s each on 16 vCPUs (AMD EPYC).", "ωB97X-D3(BJ) saddle search and vibrations, and single points in four functionals, in PySCF (38 atoms): 6,272 s on 32 vCPUs (AMD EPYC)."]}